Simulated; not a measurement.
{"material": "Fm-3m La(100) on P2₁ HfZrO₄(001) [ferroelectric hafnia (100)]", "family": "metals on semiconductors and insulators", "design": {"substrate": "HfZrO4 P2_1", "film": "La Fm-3m", "fit": 1}, "method": "One abrupt interface between two stoichiometric slabs in vacuum, at 0 K, with the film strained to the substrate. Indices are on the axes of each space group's standard setting. Each crystal was relaxed beforehand in r²SCAN+rVV10 in VASP. The learned potential PET-MAD ranked its faces and endings, and with D3 chose the arrangement, and but for magnetic metals and some other magnets set the film's thinning and inner displacements and each slab's far face, which DFT holds as they are. r²SCAN+rVV10 in our DFT code (PAW, 480 eV, dipole correction) relaxed up to 6 Å on each side of the interface, and the same atoms of each slab alone, for up to three pairs of endings. The values are those of the pair with the highest work of separation less the cost of its two cuts, which is the potential's less what the bare slabs gain in DFT. Band edges are those of the unstrained bulk crystals in HSE06, plus any spin–orbit shift from r²SCAN in VASP, lined up by the atoms' potentials in each slab's middle, and followed to the interface along any field there.", "check_against_measurements": {"summary": "The barriers were compared with published measurements on 249 pairs, whatever face was measured and with a pair's two barriers related by its measured gap, and were 0.45 eV off for electrons and 0.53 for holes (root mean square), with the largest misses on wide gaps. Their differences between two substrates under one metal beat predicting none, though for electrons only narrowly without the gaps of over 5 eV, but those between two metals on one substrate didn't: they were 0.44 eV off against 0.38, though 70% of those measured at 0.2 eV or more had the right sign. The works were compared with those of 62 pairs, mostly from liquid drops on ceramics or glass and then raised by 28% (the median by which the solid metals' calculated surface energies exceed their liquids' measured surface tensions), and were 0.76 J/m² too high on average, most of all on nitrides, SiC and diamond, and their differences were worse than predicting none (1.04 against 0.54 J/m²). The dipole is unchecked. Where two metals' barriers were calculated to differ by 0.65 eV or more, the measured difference was typically a third of that, so a ranking of metals is the calculation's, and may not hold in real contacts. The 25 electron barriers that were calculated at 0.6 eV or less, with 1.5 eV or more for holes, were 0.5 eV too low on average. About a fifth of the library was added after this comparison: most of its magnets, ordered alloys and semimetals, every crystal of over 24 atoms, and those with Pr, Nd or a noble gas. Eleven electron barriers with those metals, seven of them Cr's, were then 0.77 eV off, or 0.43 without Cr on BN, which was 2.2 eV too low. Three more were stopped unfinished.", "properties": {"electron barrier": {"bar": "missed, with an error in a change of substrate of 0.63 eV, against a bar of 0.40 and 1.31 for predicting no change", "least_change_taken_as_resolved": "0.65 eV"}, "hole barrier": {"bar": "missed, with an error in a change of substrate of 0.80 eV, against a bar of 0.40 and 1.71 for predicting no change", "least_change_taken_as_resolved": "0.8 eV"}}, "failed": {"a barrier's change between two metals on one substrate": "an error of 0.44 eV, against a bar of 0.40 and 0.38 for predicting no change", "work of separation": "an error in a change of 1.04 J/m², against a bar of 0.45 and 0.54 for predicting no change"}}, "known_limit": "Against measurements of liquid metals on crystals with a gap, this method's works of separation did worse than predicting no change. They are those of ideal, clean faces, and can be many times the measured ones, above all on diamond, SiC and nitrides.", "warnings": ["Under this face, HfZrO₄'s ordered cell has planes with unlike shares of Hf and Zr, where a random alloy's are alike. So its bare levels and the values belong to this ordering and ending, and needn't be the alloy's.", "HfZrO₄ is a small ordered cell, which stands for a crystal whose mixed atoms are usually disordered. Its gap and band edges may differ from a random one's by a few tenths of an eV.", "Nothing tests how far the two crystals would react in time, or whether this interface could be grown. Other faces, endings or oxygen contents can give very different values."], "caution": "Some of these results are doubtful; see the notes after them.", "substrate": {"formula": "HfZrO4", "space_group": "P2_1", "lattice_lengths_A": [5.039, 5.06, 5.247], "face": "(001)", "cells_in_the_ending": 1, "outer_planes_before_relaxing": "O, O at 0.5 Å, Zr at 1.1 Å, Zr at 1.4 Å (the cut goes through a plane of O₂, and leaves it partly filled, with O)", "on_the_relaxed_bare_face": "each element's outermost atom lies at a depth of 0.0 Å for O, 1.0 Å for Zr and 3.5 Å for Hf", "hse06_gap_eV": 5.72, "r2scan_rvv10_gap_without_spin_orbit_coupling_eV": 4.6, "spin_orbit_coupling_included": true, "bare_ionisation_energy_eV": 8.58, "bare_electron_affinity_eV": 2.86}, "film": {"formula": "La", "space_group": "Fm-3m", "lattice_lengths_A": [5.255, 5.255, 5.255], "face": "(100)", "cells_in_the_ending": 1, "outer_planes_before_relaxing": "La, La at 2.6 Å", "note": "The lattice lengths are the unstrained crystal's, and the bare levels the strained film's.", "bare_work_function_eV": 3.0}, "fit": "2 cells of La(100) on 1 of HfZrO₄(001), with [010] along [100], in 25.5 Å² and 58 atoms; the film is strained by −3.7% and −4.1% in the plane and +8.3% along its normal", "values": {"electron_barrier_eV": 1.25, "hole_barrier_eV": 4.47, "work_of_separation_J_per_m2": 2.33, "shortest_distance_across_A": 2.41, "interface_dipole_eV": -1.11}, "standard_errors": {"work_of_separation_J_per_m2": 0.02, "electron_barrier_eV": 0.09, "hole_barrier_eV": 0.09, "interface_dipole_eV": 0.01, "shortest_distance_across_A": 0.01}, "definitions": {"electron_barrier_eV": "The substrate's conduction edge less the Fermi level.", "hole_barrier_eV": "The Fermi level less the substrate's valence edge.", "work_of_separation_J_per_m2": "The energy to part the interface into two relaxed slabs, with the film still strained.", "shortest_distance_across_A": "The shortest distance between an atom of the substrate and one of the film.", "interface_dipole_eV": "How far joining raises the film's levels against the substrate's, from where a common vacuum level puts them.", "standard_errors": "Rough allowances for tied endings, a field in a slab, charge in r²SCAN's bands or a semimetal's gap on the k-mesh. They aren't statistical, and leave out the method's own error."}, "search": ["the learned potential PET-MAD, with D3's dispersion, relaxed 32 placings of 2 pairs of endings, and has a work of separation of 2.41 J/m² for this one", "HfZrO₄ ends, before relaxing and in one cell of its face, in O, O at 0.5 Å, Zr at 1.1 Å, Zr at 1.4 Å (the cut goes through a plane of O₂, and leaves it partly filled, with O)", "HfZrO₄'s indices are on its ordered cell's axes, and its (001) is the (100) face of its parent ferroelectric hafnia"], "other_endings": ["in the same DFT with HfZrO₄ ending in O, O at 0.5 Å, Hf at 1.0 Å, Hf at 1.4 Å (the cut goes through a plane of O₂, and leaves it partly filled, with O), which ranks 0.04 J/m² behind: electron barrier 1.06 eV, hole barrier 4.66 eV, dipole −1.09 eV and work of separation 2.29 J/m², with a bare ionisation energy of 8.74 eV for HfZrO₄ and La–O nearest across (its joined cell's furthest atom, of O, moved 0.41 Å)", "another pair of endings ties with the first, in this ranking or in the potential's alone, so its values could have come first"], "bonding": "shortest distance across 2.41 Å (La–O, the film's atom first); contacts within 1.17 times their covalent radii and 0.7 Å of both atoms' shortest: La–O 15.7 per nm² at 2.41–2.64 Å", "structure": {"cell_A": [[5.039, 0.0, 0.0], [0.0, 5.06, 0.0], [0.0, 0.0, 48.0]], "symbols": "O O Hf Hf O O O O Zr Zr O O O O Hf Hf O O O O Zr Zr O O O O Hf Hf O O O O Zr Zr O O O O Hf Hf O O O O Zr Zr O O La La La La La La La La La La", "substrate_atoms": 48, "positions_from_the_learned_potential_A": [[0.01, 1.22, 7.43], [2.49, 3.9, 7.62], [1.21, 2.5, 8.36], [3.81, 0.03, 8.54], [2.71, 1.57, 9.22], [0.1, 3.77, 9.46], [0.1, 1.25, 10.01], [2.78, 4.21, 10.35], [3.83, 2.51, 10.97], [1.19, 0.0, 11.26], [2.17, 1.77, 11.85], [4.86, 3.79, 12.28], [4.84, 1.26, 12.59], [2.17, 4.34, 13.06], [1.16, 2.52, 13.59], [3.87, 5.05, 13.92], [2.86, 1.8, 14.44], [0.2, 3.78, 14.97], [0.19, 1.25, 15.14], [2.89, 4.36, 15.68], [3.86, 2.51, 16.21], [1.18, 5.04, 16.54], [2.14, 1.83, 17.07], [4.84, 3.78, 17.62], [4.83, 1.25, 17.79], [2.17, 4.34, 18.31], [1.16, 2.52, 18.83], [3.87, 5.05, 19.17], [2.86, 1.8, 19.69], [0.2, 3.78, 20.22], [0.19, 1.25, 20.39], [2.9, 4.36, 20.93], [3.86, 2.51, 21.46], [1.18, 5.04, 21.79], [2.14, 1.83, 22.32], [4.87, 3.79, 22.86], [4.82, 1.26, 23.08], [2.22, 4.3, 23.6], [1.18, 2.53, 24.06], [3.87, 5.06, 24.41], [2.77, 1.71, 25.08], [0.2, 3.82, 25.41], [0.17, 1.3, 25.68], [2.92, 4.27, 26.31], [3.92, 2.54, 26.76], [1.22, 0.07, 26.92], [2.49, 1.51, 27.86], [0.09, 3.8, 28.01], [3.79, 0.05, 40.57], [3.8, 2.58, 38.12], [3.81, 0.06, 35.18], [3.82, 2.6, 32.51], [3.85, 0.16, 29.51], [1.27, 2.58, 40.57], [1.28, 0.05, 38.12], [1.29, 2.59, 35.18], [1.31, 0.06, 32.49], [1.18, 2.46, 29.65]], "relaxed_positions_A": [[0.01, 1.22, 7.43], [2.49, 3.9, 7.62], [1.21, 2.5, 8.36], [3.81, 0.03, 8.54], [2.71, 1.57, 9.22], [0.1, 3.77, 9.46], [0.1, 1.25, 10.01], [2.78, 4.21, 10.35], [3.83, 2.51, 10.97], [1.19, 0.0, 11.26], [2.17, 1.77, 11.85], [4.86, 3.79, 12.28], [4.84, 1.26, 12.59], [2.17, 4.34, 13.06], [1.16, 2.52, 13.59], [3.87, 5.05, 13.92], [2.86, 1.8, 14.44], [0.2, 3.78, 14.97], [0.19, 1.25, 15.14], [2.89, 4.36, 15.68], [3.86, 2.51, 16.21], [1.18, 5.04, 16.54], [2.14, 1.83, 17.07], [4.84, 3.78, 17.62], [4.83, 1.25, 17.79], [2.17, 4.34, 18.31], [1.16, 2.52, 18.83], [3.87, 5.05, 19.17], [2.86, 1.8, 19.69], [0.2, 3.78, 20.22], [0.19, 1.25, 20.39], [2.9, 4.36, 20.93], [3.86, 2.51, 21.46], [1.18, 5.04, 21.79], [2.14, 1.83, 22.32], [4.85, 3.79, 22.83], [4.83, 1.25, 23.06], [2.2, 4.32, 23.57], [1.17, 2.53, 24.08], [3.85, 5.06, 24.44], [2.8, 1.76, 25.01], [0.19, 3.82, 25.38], [0.19, 1.29, 25.69], [2.92, 4.34, 26.29], [3.91, 2.55, 26.75], [1.19, 0.07, 26.99], [2.45, 1.58, 27.79], [0.01, 3.79, 27.99], [3.78, 0.03, 40.74], [3.79, 2.56, 38.28], [3.79, 0.04, 35.35], [3.79, 2.65, 32.61], [3.82, 0.19, 29.58], [1.26, 2.56, 40.74], [1.27, 0.03, 38.28], [1.27, 2.57, 35.35], [1.34, -0.03, 32.56], [1.15, 2.49, 29.67]], "largest_force_eV_per_A": 0.063}, "notes_on_the_results": {"warnings": ["HfZrO₄'s bare levels, and so the dipole, are those of its partly filled plane, and may be far from a real surface's. So may the line-up, where the crystals hardly bond."]}, "run_times": ["structure search with the learned potential PET-MAD and D3 (58 atoms): 184 s on 16 vCPUs (AMD EPYC).", "r²SCAN+rVV10 potentials and edges of a bulk crystal in our DFT code (12 atoms): 9 s on 16 vCPUs (AMD EPYC).", "HSE06 band edges of a bulk crystal in our DFT code (12 atoms): 15 s on 16 vCPUs (Intel Xeon).", "r²SCAN+rVV10 relaxation of a slab in our DFT code, 4 runs (48 to 58 atoms): 79 to 493 s each on 16 vCPUs (Intel Xeon).", "r²SCAN+rVV10 single point of a slab in our DFT code, 4 runs (48 to 58 atoms): 82 to 213 s each on 16 vCPUs (Intel Xeon).", "r²SCAN+rVV10 relaxation of a slab in our DFT code (10 atoms): 179 s on 16 vCPUs (Intel Xeon).", "r²SCAN+rVV10 single point of a slab in our DFT code (10 atoms): 35 s on 16 vCPUs (Intel Xeon)."]}